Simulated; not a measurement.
{"reaction": "Pt(CH2CHCH2)2 + Si2H6 → Pt(CH2CHCH2)2(SiH3)2", "what": "Oxidative addition in the gas: the metal inserts into the Si–SiH3 bond of Si2H6.", "abbreviations": {"CH2CHCH2": "allyl"}, "about": "One reaction of two uncharged molecules in the gas. The first is a precursor for atomic layer or chemical vapour deposition, a fragment of one or the product of its earlier exchanges, and the other a co-reactant, etchant, by-product or radical that it may meet. Such reactions run where doses overlap, and are only analogues of those on a surface. The reaction was listed by rule, so the same pair may react faster in another way, and its molecules may never have been made. Each is taken as a monomer, though some, such as BH3 and many of Al's, dimerise. Formulas show which atoms are joined, and no multiple bonds.", "method": {"program": "PySCF 2.15.1, in Gaussian basis sets with density fitting. Elements beyond Kr have scalar-relativistic core potentials, and lighter ones no relativity.", "search": "The learned potential OrbMol-v2 searched each molecule's shapes, conformers and spins. It sought the path from random guesses with the bonds half made, and by drawing the free molecules together, and followed each saddle down on both sides. Isomers of one complex are taken to interconvert freely.", "structures": "The lowest few forms of each molecule and the lowest path's saddles were relaxed in ωB97X-D3(BJ), in def2-TZVP with def2-SVP on C and H. So were that path's intermediates, and the reactants' complex and the deepest one where the potential binds them by over 34 kJ/mol, in one whole spin. That functional also gave the harmonic vibrations (by finite differences), the dipoles, the Mayer bond orders and the Hirshfeld charges, whose free atoms are spherical, spin-restricted Hartree–Fock ones.", "energies": "Single points on those structures in def2-TZVPD, with no counterpoise correction. ωB97M-V is the main method, and each molecule has the spin that is lowest in it. Open shells are unrestricted, and so is a singlet saddle, pair's complex or molecule with a partly filled d shell, where ωB97X-D3(BJ) finds that lower. Those states were tested for stability only in that functional, from which the others start. The d⁰ molecules of Cr, Ru and Os were tested too, unless a doubt says otherwise, but are taken as open shells only where all four functionals prefer that by 8 kJ/mol or more, since exact exchange favours it. Other singlet molecules are restricted and untested. r²SCAN has no exact exchange, and usually puts barriers too low. Spin–orbit coupling is left out, but for the levels of free O, OH and halogen atoms, which are from separate first-order PBE0 runs in our DFT code.", "thermal_terms": "Ideal gases at 1 bar, of rigid rotors with unscaled harmonic vibrations, each in one conformer. The entropy of modes under about 100 cm⁻¹ is damped by Grimme's formula. All the methods share these terms.", "rates": "Transition-state theory from the free reactants over each saddle, with Eckart's tunnelling. That is in series with their meeting, as hard spheres 5 Å across, and with the products' parting, by detailed balance with such a meeting (or for a single product, with its falling apart at kT/h). They're forward rates, in the limit of high pressure, with any complex in a steady state. An error of 10 kJ/mol changes one eightfold at 300 °C. The shared entropies' error can be tenfold too, and isn't in the spread."}, "known_errors": ["Against measurements on small molecules, ωB97M-V missed three of our five marks. Its reaction enthalpies are off by 7 kJ/mol on average (8%) in 27 cases with no transition metal, which passed, and by 20 (24%) in 14 with one, which missed. Its 16 rates of abstraction are off threefold on average, which passed. Its 12 other rates are off twentyfold, and their changes between like cases by 106%, which missed. The worst are its only two of transition metals: Ti(NMe2)4 with NH3 is ten million times too slow, for no known reason, and Fe(CO)4 with H2, which changes spin, 20,000 times too fast. Its 20 activation energies are off by 7 kJ/mol (42%), which missed. In that order CCSD(T), which lacks that Ti case, is off by 6%, 16%, elevenfold, eightfold and 21%. Four more cases have no calculated rate. Nearly all the rates are of silanes and germanes, and none is of Mo, W, Ru, Rh or Ir, nor of an exchange between centres, a silylation, an addition to an oxo or a transfer of O.", "In 47 random cases with a rate, most of them small, a separate search from other random starts gave one over ten times higher in 1 (2%), by 300,000 times, and over ten times lower in 2.", "DFT refines only the potential's lowest saddle for a stage, unless that fails. "], "molecules": {"Pt(CH2CHCH2)2": {"spin": "singlet", "charges_e": ["Pt +0.27"], "dipole_D": 0.32, "symmetry_number": 2}, "Si2H6": {"spin": "singlet", "reacting_bonds": ["Si–Si 2.33 Å, order 0.95"], "charges_e": ["Si +0.20"], "dipole_D": 0.0, "symmetry_number": 6}, "Pt(CH2CHCH2)2(SiH3)2": {"spin": "singlet", "reacting_bonds": ["Pt–Si 2.34 Å, order 0.82"], "charges_e": ["Pt +0.32"], "dipole_D": 4.02, "symmetry_number": 2}}, "the_parted_bond_in_the_product": "Si–Si 3.04 Å, order 0.19", "reaction_enthalpy_at_298_K_kJ_mol": {"ωB97M-V": -78.4, "PW6B95-D3(BJ)": -64.3, "PBE0-D3(BJ)": -72.6, "r²SCAN-D4": -75.7, "range": "14.1 kJ/mol, 19% of their mean size", "signs": "agree"}, "of_which_zero_point_kJ_mol": 9.7, "reaction_entropy_at_298_K_J_mol_K": -163.5, "ωB97M-V_reaction_free_energy_at_1_bar_kJ_mol": {"100 °C": -16.9, "200 °C": -0.1, "300 °C": 16.7, "400 °C": 33.4}, "paths": [{"whole_spin": "singlet", "tries": 208, "path": "The lowest found. A lower one may exist.", "stages": [{"saddle_between": "the reactants' complex and the product, by descents in DFT", "imaginary_mode_cm-1": "194i", "enthalpy_over_the_free_reactants_at_298_K_kJ_mol": {"ωB97M-V": 39.8, "PW6B95-D3(BJ)": 37.4, "PBE0-D3(BJ)": 34.4, "r²SCAN-D4": 35.7, "range": "5.4 kJ/mol, 15% of their mean size", "signs": "agree"}, "of_which_zero_point_kJ_mol": 7.0, "entropy_at_298_K_J_mol_K": -172.2, "parting": ["Si–Si 2.43 Å, order 0.83"], "forming": ["Pt–Si 2.69 Å, order 0.30", "Pt–Si 2.69 Å, order 0.30"], "charge_on_the_first_reactants_atoms_e": 0.25, "structure_Å": "Pt 0.00 0.00 0.00; C -0.64 1.89 -0.91; H -0.69 1.65 -1.98; H -0.12 2.82 -0.65; C -1.63 1.39 -0.03; H -1.79 1.89 0.93; C -2.15 0.07 -0.23; H -2.34 -0.28 -1.25; H -2.81 -0.34 0.54; C 2.03 -0.19 -0.71; H 2.85 0.38 -0.25; H 1.96 -0.10 -1.80; C 1.61 -1.40 -0.09; H 2.02 -1.67 0.90; C 0.46 -2.07 -0.56; H 0.05 -2.89 0.03; H 0.24 -2.10 -1.63; Si -0.47 -0.63 2.57; H -1.84 -0.09 2.79; H 0.14 -0.80 3.93; H -0.58 -2.04 2.11; Si 1.05 1.22 2.15; H 2.45 0.71 2.16; H 0.79 1.71 3.54; H 1.00 2.47 1.36"}]}], "rates": {"°C": [100, 200, 300, 400], "log10_rate_constant_cm3_per_molecule_and_s": {"ωB97M-V": [-21.0, -19.7, -18.8, -18.1], "PW6B95-D3(BJ)": [-20.7, -19.4, -18.6, -18.0], "PBE0-D3(BJ)": [-20.3, -19.1, -18.3, -17.7], "r²SCAN-D4": [-20.4, -19.2, -18.4, -17.8], "range": [0.7, 0.6, 0.5, 0.4]}, "ωB97M-V_log10_chance_per_collision": [-11.5, -10.2, -9.4, -8.8], "ωB97M-V_limited_at_300_°C_by": "a saddle", "ωB97M-V_tunnelling_factor_at_the_highest_saddle": [1.0, 1.0, 1.0, 1.0]}, "doubts": ["A single product has to lose its energy in collisions, so at a reactor's low pressure the rate can be far lower, or the product may fall apart in another way."], "run_times": ["search over shapes, conformers and spins, with the learned potential OrbMol-v2, 2 runs (8 to 17 atoms): 16 to 99 s each on 4 vCPUs (AMD EPYC, Intel Xeon).", "ωB97X-D3(BJ) relaxations and vibrations, and single points in four functionals, in PySCF, 2 runs (17 to 25 atoms): 759 to 2,847 s each on 8 vCPUs (AMD EPYC).", "ωB97X-D3(BJ) relaxations and vibrations, and single points in four functionals, in PySCF (8 atoms): 60 s on 4 vCPUs (AMD EPYC).", "search over shapes, conformers and spins, with the learned potential OrbMol-v2 (25 atoms): 275 s on 16 vCPUs (AMD EPYC).", "search for a reaction's path, with the learned potential OrbMol-v2, 2 runs (25 atoms): 1,220 to 1,291 s each on 16 vCPUs (AMD EPYC).", "ωB97X-D3(BJ) saddle search and vibrations, and single points in four functionals, in PySCF (25 atoms): 3,597 s on 8 vCPUs (AMD EPYC)."]}